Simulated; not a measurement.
{"property": "structure and energy of a dislocation's core", "host": "GaAs", "host_structure": "zinc-blende", "dislocation": "Frank partial of vacancy type", "burgers_vector": "1/3⟨111⟩, 3.27 Å long", "line": "⟨110⟩", "fault_plane": "{111}", "form": "5/7 ring, with every atom fourfold (rings as seen along the line)", "series": "The Frank partial of vacancy type by host and by form, and the dislocations of GaAs.", "cell": "A periodic cell of 308 atoms, 8.0 Å long along the line, has two straight dislocations of opposite sign, joined by a ribbon of intrinsic stacking fault. Each lies 17 Å from the nearest other, and the cell was strained to cancel its mean stress, except along the line. The two cores are chemically unlike, and can carry opposite charges, which shifts each one's electrostatic potential.", "method": "Plane-wave PAW DFT, at 0 K, with no vibrations or spin–orbit coupling. Every run has a cutoff of 330 eV (the middle of its fade, and below the program's default for many elements), with the DFT code's larger frozen core for As, and Gaussian smearing of 0.01 eV. r²SCAN relaxed the structures, at its own lattice. The values in HSE06 and a dielectric-dependent r²SCAN hybrid (8.6% exact exchange, which is 1/ε∞ in r²SCAN) are single points on those. Each supercell's energy follows the DFT code's search for lower electronic states, magnetic ones included. Forces are under 0.005 eV/Å on a 1×1×2 k-mesh that is shifted by a quarter step. The final energies and bands are on Γ-centred meshes, of 1×1×6 in r²SCAN, and 1×1×4 in HSE06 and the dielectric-dependent r²SCAN hybrid.", "search": "Classical potentials, fitted to other crystals of this sort or to this one, relaxed 7346 starts from elasticity, some after heating. DFT relaxed 3 of their low or well-known forms. The learned potential PET-MAD then relaxed 480 random leaps from the lowest, and DFT relaxed 3 of its other forms. Only neutral, stoichiometric cells of this period were tried.", "definition": "Energies are for each Å of one dislocation, as the mean of the two. The excess is over the same atoms in the perfect crystal, and depends on this cell. The core's energy is that less the array's anisotropic elastic energy and the fault's, such that a lone dipole of width d along x has 2 E_core + 2 K ln(d/b) + γd. So it depends on the choice of b as the core's radius. The excess volume is the cell's over the crystal's for the same atoms, at the crystal's length along the line. Forms are compared by the core's energy, with r²SCAN's elastic and fault energies in every method.", "known_errors": "This kind of calculation missed its check against measurements. Only 4 of 11 HSE06 level depths were within a factor of 1.5 (median error 61%), and those of partials in CdTe, ZnSe and GaN, which charge each other in these cells, were 680–850% too deep. r²SCAN matched 9 of 11 imaged forms, no better than guessing, missing AlN's edge and GaN's mixed core. Two spacings in CdTe were 1% and 11% too wide. Energies and bond lengths are unchecked. For the lowest forms of 12 partials and Lomer dislocations, a cell with 1.8 times the atoms changed the core's energy by 0.005 eV/Å (2%) on average, and the array's HSE06 gap by 0.05 eV (5%). Split and metallic cores can change several times as much. In 19 random cases, twice as many leaps from another seed found a lower form twice, by up to 0.015 eV/Å (4%), and once missed the first search's, by 0.07 eV/Å (12%). In 58 tests of r²SCAN, PBEsol and RPBE on small cells, these settings gave forces within 0.5% of those at 600 eV with the default cores.", "doubts": ["Some of these results are doubtful; see the notes after them."], "excess_energy_eV_per_ang": {"r²SCAN": 1.097, "HSE06": 1.112, "dielectric-dependent r²SCAN hybrid": 1.142}, "agreement": "They span 0.045 eV/Å, or 4% of their mean size.", "in_r²SCAN": {"core_energy_eV_per_ang": 0.841, "elastic_energy_eV_per_ang": 0.216, "prefactor_K_eV_per_ang": 0.342, "fault_energy_mJ_per_m2": 53, "excess_volume_ang3_per_ang": 1.9, "crystal": {"lattice_ang": {"a": 5.669}, "stiffness_GPa": {"C11": 117, "C12": 50, "C44": 60}}}, "forms": {"energy_over_r²SCAN's_lowest_form_eV_per_ang": {"Ga core: a bonding that the learned potential proposed, split or spread over 8 Å; As core: a bonding that the learned potential proposed, split or spread over 10 Å": {"r²SCAN": 0.0, "HSE06": 0.0, "dielectric-dependent r²SCAN hybrid": 0.0}, "5/7 ring, with every atom fourfold (rings as seen along the line)": {"r²SCAN": 0.202, "HSE06": 0.224, "dielectric-dependent r²SCAN hybrid": 0.217}}, "agreement": "No method puts another form more than 0.005 eV/Å below r²SCAN's lowest."}, "Kohn_Sham_levels": {"about": "In eV above the perfect crystal's valence edge, as the potential at the atoms farthest from the cores places it, and at the mesh's k-points. They include the shifts from the array's strain and its fault. Where has_gap is false, bands overlap or are partly filled. bands has up to four filled and four empty ones that reach into the gap (in a magnetic cell each is one spin's), each as its lowest and highest level, its filling, and at its end nearest mid-gap its shares within 2.3 bonds of the Ga core and the As core (where an even spread gives 0.12).", "r²SCAN": {"crystal's_gap": 0.96, "highest_filled_level": 0.48, "lowest_empty_level": 0.46, "has_gap": false}, "HSE06": {"crystal's_gap": 1.36, "highest_filled_level": 0.6, "lowest_empty_level": 0.72, "has_gap": false, "sum_of_the_moments'_sizes_muB": 1.36, "bands": [[0.07, 0.47, 1.0, 0.84, 0.01], [0.11, 0.56, 1.0, 0.84, 0.0], [0.19, 0.6, 1.0, 0.84, 0.01], [0.42, 0.81, 0.75, 0.01, 0.88], [0.45, 1.01, 0.25, 0.04, 0.74], [0.81, 1.44, 0.0, 0.01, 0.87], [0.91, 1.31, 0.0, 0.0, 0.85], [1.01, 1.53, 0.0, 0.2, 0.2]]}, "dielectric-dependent r²SCAN hybrid": {"crystal's_gap": 1.37, "highest_filled_level": 0.57, "lowest_empty_level": 0.77, "has_gap": false, "sum_of_the_moments'_sizes_muB": 1.35}}, "structure_in_r²SCAN": {"about": "z is along the line, and y normal to {111}. The atoms nearest to a core are given as element, x, y and z in Å from its middle, and Löwdin charge in e (less the cell's mean). Atoms count as bonded within 1.2 times the crystal's bond, and like ones that share no unlike neighbour within 1.22 times their covalent radii's sum and 1.4 bonds (1.5 if both lack a neighbour). A core is named after the element of most of its oddly bonded atoms.", "cell_ang": [[22.16, -20.94, -2.23], [19.79, 20.94, 1.78], [0.0, 0.0, 8.02]], "Ga core": {"period_ang": 4.01, "in_8.02_ang_of_line": {"rings_of_3_4_5_or_7_atoms": {"5": 4, "7": 6}, "atoms_without_their_four_usual_neighbours": {"Ga bonded to 2 As and 2 Ga": 4}}, "shortest_and_longest_bonds_ang": {"Ga–As": [2.37, 2.69], "Ga–Ga": [2.53, 2.57]}, "least_and_greatest_bond_angle_deg": [80, 140], "least_and_greatest_Voronoi_volume_percent_over_the_crystal's": [-8.8, 11.0], "electron's_potential_energy_around_it_over_the_far_atoms'_eV": 0.12, "atoms": ["Ga -0.81 -0.41 6.72 0.03", "Ga -0.81 -0.41 2.71 0.03", "Ga -1.45 1.03 4.69 -0.02", "Ga -1.45 1.03 0.68 -0.02", "As 1.21 -1.36 3.83 -0.09", "As 1.21 -1.36 7.83 -0.09", "Ga 2.27 -0.25 1.86 0.09", "Ga 2.27 -0.25 5.87 0.09", "As 2.14 2.42 2.08 -0.08", "As 2.14 2.42 6.09 -0.08", "As -2.42 -2.24 6.28 -0.09", "As -2.42 -2.24 2.27 -0.09", "As -1.30 3.40 4.32 -0.07", "As -1.30 3.40 0.32 -0.07", "Ga 1.12 3.59 0.12 0.09", "Ga 1.12 3.59 4.13 0.09", "As -3.81 0.67 4.34 -0.07", "As -3.81 0.67 0.33 -0.07", "Ga -3.69 -1.71 4.28 0.07", "Ga -3.69 -1.71 0.27 0.07", "Ga 1.13 -3.94 4.00 0.10", "Ga 1.13 -3.94 8.01 0.10"]}, "As core": {"period_ang": 4.01, "in_8.02_ang_of_line": {"rings_of_3_4_5_or_7_atoms": {"5": 4, "7": 6}, "atoms_without_their_four_usual_neighbours": {"As bonded to 2 As and 2 Ga": 4}}, "shortest_and_longest_bonds_ang": {"Ga–As": [2.36, 2.63], "As–As": [2.39, 2.71]}, "least_and_greatest_bond_angle_deg": [83, 139], "least_and_greatest_Voronoi_volume_percent_over_the_crystal's": [-9.7, 10.1], "electron's_potential_energy_around_it_over_the_far_atoms'_eV": -0.04, "atoms": ["As 0.82 0.14 7.39 0.03", "As 0.82 0.14 3.38 0.03", "Ga -1.29 0.86 2.18 0.05", "Ga -1.29 0.86 6.19 0.05", "As 1.54 -1.26 5.58 0.04", "As 1.54 -1.26 1.57 0.04", "As -2.41 -0.21 0.16 -0.08", "As -2.41 -0.21 4.16 -0.08", "Ga 2.60 1.86 7.62 0.04", "Ga 2.60 1.86 3.61 0.04", "Ga -2.24 -2.83 4.03 0.09", "Ga -2.24 -2.83 0.02 0.09", "As -1.13 3.47 5.96 -0.09", "As -1.13 3.47 1.95 -0.09", "Ga 1.25 -3.66 5.92 0.06", "Ga 1.25 -3.66 1.92 0.06", "Ga 3.91 -0.94 5.68 0.04", "Ga 3.91 -0.94 1.68 0.04", "As -1.17 -3.93 2.01 -0.09", "As -1.17 -3.93 6.02 -0.09", "As 3.85 1.43 5.63 -0.07", "As 3.85 1.43 1.63 -0.07"]}}, "notes_on_the_results": {"doubts": ["In r²SCAN this cell has little or no gap, so its energy and structure may depend on the few k-points along the line, and a hybrid's gap or moments there can be false.", "The DFT code warned of excitonic_instability in the dielectric-dependent r²SCAN hybrid.", "The DFT code warned of uneven_filling in the dielectric-dependent r²SCAN hybrid."]}, "run_times": ["r²SCAN relaxations of a clean dipole's atoms and cell, in the DFT code, 4 runs (308 to 312 atoms): 54 to 68 s each on one H200.", "r²SCAN single point of a clean dipole, with a search for lower electronic states, in the DFT code (308 atoms): 114 s on one H200.", "HSE06 single point of a clean dipole, with a search for lower electronic states, in the DFT code (308 atoms): 150 s on one H100.", "dielectric-dependent r²SCAN hybrid single point of a clean dipole, with a search for lower electronic states, in the DFT code (308 atoms): 269 s on one H200.", "r²SCAN relaxations of the stacking fault alone, in the DFT code (12 atoms): 87 s on 8 vCPUs (AMD EPYC).", "a search for other forms of the cores, with the learned potential PET-MAD, 3 runs (308 to 312 atoms): 533 to 562 s each on 16 vCPUs (AMD EPYC).", "r²SCAN single point of the perfect supercell, with a search for lower electronic states, in the DFT code (336 atoms): 30 s on one H200.", "HSE06 single point of the perfect supercell, with a search for lower electronic states, in the DFT code (336 atoms): 40 s on one H200.", "dielectric-dependent r²SCAN hybrid single point of the perfect supercell, with a search for lower electronic states, in the DFT code (336 atoms): 56 s on one H100.", "r²SCAN relaxations of a clean dipole's atoms and cell, in the DFT code (308 atoms): 60 s on one H100."]}